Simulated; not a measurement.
{"material": "I4₁/a ZrGeO₄(001) on Fm-3m CaTe(100)", "family": "junctions of semiconductors and insulators", "design": {"substrate": "CaTe", "film": "ZrGeO4", "fit": 1}, "method": "One abrupt interface between two stoichiometric slabs in vacuum, at 0 K, with the film strained to the substrate. Indices are on the axes of each space group's standard setting. Each crystal was relaxed beforehand in r²SCAN+rVV10 in VASP. The learned potential PET-MAD ranked its faces and endings, and with D3 chose the arrangement, and but for magnetic metals and some other magnets set the film's thinning and inner displacements and each slab's far face, which DFT holds as they are. r²SCAN+rVV10 in our DFT code (PAW, 480 eV, dipole correction) relaxed up to 6 Å on each side of the interface, and the same atoms of each slab alone, for up to three pairs of endings. The values are those of the pair with the highest work of separation less the cost of its two cuts, which is the potential's less what the bare slabs gain in DFT. Band edges are those of the unstrained bulk crystals in HSE06, plus any spin–orbit shift from r²SCAN in VASP, lined up by the atoms' potentials in each slab's middle, and followed to the interface along any field there.", "check_against_measurements": {"summary": "The valence offsets were compared with published measurements on 103 pairs, whatever face was measured, and the conduction offsets on 40, many of them derived from measured gaps. They were 0.91 and 0.93 eV off (root mean square). Half of the valence offsets were within 0.38 eV, but 19 missed by over 1 eV, and the worst by 3.9 eV. Sorted afterwards, those with a face that is said to be made neutral by a partly filled plane, or with a warning of a field, did no better than predicting no change, and those with a gap of over 6 eV were about 1.2 eV off. The work and the dipole are unchecked. About a fifth of the library was added after this comparison: most of its magnets, ordered alloys and semimetals, every crystal of over 24 atoms, and those with Pr, Nd or a noble gas.", "properties": {"valence offset": {"bar": "missed, with a mean error in a change of 0.92 eV, against a bar of 0.35 and 1.76 for predicting no change", "least_change_taken_as_resolved": "0.95 eV"}, "conduction offset": {"bar": "missed, with a mean error in a change of 0.70 eV, against a bar of 0.35 and 1.42 for predicting no change", "least_change_taken_as_resolved": "0.95 eV"}}}, "known_limit": "Our DFT code often warns that a k-mesh, which is shifted off Γ, lacks the crystal's symmetry. For 107 bulk crystals with that warning, the HSE06 gaps were within 0.1 eV of VASP's. Its effect on the slabs is untested.", "warnings": ["Nothing tests how far the two crystals would react in time, or whether this interface could be grown. Other faces, endings or oxygen contents can give very different values."], "caution": "Some of these results are doubtful; see the notes after them.", "substrate": {"formula": "CaTe", "space_group": "Fm-3m", "lattice_lengths_A": [6.36, 6.36, 6.36], "face": "(100)", "cells_in_the_ending": 1, "outer_planes_before_relaxing": "CaTe, CaTe at 3.2 Å", "on_the_relaxed_bare_face": "each element's outermost atom lies at a depth of 0.0 Å for Te and 0.2 Å for Ca", "hse06_gap_eV": 2.02, "r2scan_rvv10_gap_without_spin_orbit_coupling_eV": 1.9, "spin_orbit_coupling_included": true, "bare_ionisation_energy_eV": 4.66, "bare_electron_affinity_eV": 2.64}, "film": {"formula": "ZrGeO4", "space_group": "I4_1/a", "lattice_lengths_A": [4.869, 4.869, 10.553], "face": "(001)", "cells_in_the_ending": 1, "outer_planes_before_relaxing": "O₂, ZrGe at 0.9 Å, O₂ at 1.7 Å, O₂ at 2.6 Å", "on_the_relaxed_bare_face": "each element's outermost atom lies at a depth of 0.0 Å for O, 0.7 Å for Ge and 0.9 Å for Zr", "note": "The lattice lengths are the unstrained crystal's, and the bare levels the strained film's.", "hse06_gap_eV": 5.82, "r2scan_rvv10_gap_without_spin_orbit_coupling_eV": 4.63, "spin_orbit_coupling_included": true, "bare_ionisation_energy_eV": 8.81, "bare_electron_affinity_eV": 2.99}, "fit": "4 cells of ZrGeO₄(001) on 5 of CaTe(100), with [010] along [01-3], in 101.1 Å² and 228 atoms; the film is strained by +3.3% and +3.3% in the plane and −2.4% along its normal", "values": {"valence_offset_eV": -4.01, "conduction_offset_eV": -0.21, "work_of_separation_J_per_m2": 0.66, "shortest_distance_across_A": 2.14, "interface_dipole_eV": 0.14, "alignment": "staggered (type II), with the lower conduction edge in ZrGeO₄ and the higher valence edge in CaTe"}, "standard_errors": {}, "definitions": {"valence_offset_eV": "The film's valence edge less the substrate's.", "conduction_offset_eV": "The film's conduction edge less the substrate's.", "work_of_separation_J_per_m2": "The energy to part the interface into two relaxed slabs, with the film still strained.", "shortest_distance_across_A": "The shortest distance between an atom of the substrate and one of the film.", "interface_dipole_eV": "How far joining raises the film's levels against the substrate's, from where a common vacuum level puts them."}, "search": ["the learned potential PET-MAD, with D3's dispersion, relaxed 32 placings, and has a work of separation of 0.83 J/m² for this one", "CaTe ends, before relaxing and in one cell of its face, in CaTe, CaTe at 3.2 Å", "ZrGeO₄ ends, before relaxing and in one cell of its face, in O₂, ZrGe at 0.9 Å, O₂ at 1.7 Å, O₂ at 2.6 Å"], "other_endings": [], "bonding": "shortest distance across 2.14 Å (O–Ca, the film's atom first); contacts within 1.17 times their covalent radii and 0.7 Å of both atoms' shortest: O–Ca 6.9 per nm² at 2.14–2.64 Å, Ge–Te 1.0 per nm² at 2.58 Å, Zr–Te 2.0 per nm² at 3.38–3.45 Å", "structure": {"cell_A": [[4.497, 8.994, 0.0], [-8.994, 4.497, 0.0], [0.0, 0.0, 50.4]], "symbols": "Ca Te Ca Te Ca Te Ca Te Ca Te Ca Te Ca Te Ca Te Ca Te Ca Te Ca Te Ca Te Ca Te Ca Te Ca Te Ca Te Ca Te Ca Te Ca Te Ca Te Ca Te Ca Te Ca Te Ca Te Ca Te Ca Te Ca Te Ca Te Ca Te Ca Te O O Zr Ge O O O O Zr Ge O O O O Zr Ge O O O O Zr Ge O O O O Zr Ge O O O O Zr Ge O O O O Zr Ge O O O O Zr Ge O O O O Zr Ge O O O O Zr Ge O O O O Zr Ge O O O O Zr Ge O O O O Zr Ge O O O O Zr Ge O O O O Zr Ge O O O O Zr Ge O O O O Zr Ge O O O O Zr Ge O O O O Zr Ge O O O O Zr Ge O O O O Zr Ge O O O O Zr Ge O O O O Zr Ge O O O O Zr Ge O O O O Zr Ge O O O O Zr Ge O O O O Zr Ge O O O O Zr Ge O O", "substrate_atoms": 60, "positions_from_the_learned_potential_A": [[-2.24, 6.74, 7.58], [-4.49, 4.5, 7.42], [-4.49, 4.5, 10.62], [-2.25, 6.75, 10.67], [-2.25, 6.75, 13.83], [-4.5, 4.5, 13.83], [-4.5, 4.5, 17.01], [-2.25, 6.75, 17.01], [-2.23, 6.73, 20.13], [-4.54, 4.48, 20.15], [-4.38, 4.78, 23.42], [-2.21, 6.88, 23.1], [-2.24, 11.24, 7.58], [-4.49, 8.99, 7.42], [-4.49, 9.0, 10.62], [-2.25, 11.24, 10.67], [-2.25, 11.24, 13.83], [-4.5, 8.99, 13.83], [-4.5, 8.99, 17.01], [-2.25, 11.24, 17.01], [-2.27, 11.25, 20.15], [-4.48, 8.99, 20.16], [-4.6, 8.76, 23.43], [-2.2, 11.27, 23.7], [-6.74, 6.74, 7.58], [-8.99, 4.5, 7.42], [-8.99, 4.5, 10.62], [-6.74, 6.75, 10.67], [-6.75, 6.75, 13.83], [0.0, 0.0, 13.83], [0.0, 0.0, 17.01], [-6.75, 6.75, 17.01], [-6.8, 6.72, 20.24], [4.47, 8.94, 20.24], [4.33, 8.88, 23.79], [-6.87, 6.63, 23.32], [2.25, 6.74, 7.58], [0.0, 4.5, 7.42], [0.01, 4.5, 10.62], [2.25, 6.75, 10.67], [2.25, 6.75, 13.83], [0.0, 4.5, 13.83], [0.0, 4.5, 17.01], [2.25, 6.75, 17.01], [2.25, 6.69, 20.24], [0.01, 4.5, 20.13], [-0.07, 4.56, 23.8], [2.29, 6.51, 23.38], [-2.24, 2.25, 7.58], [0.0, 8.99, 7.42], [0.01, 9.0, 10.62], [-2.25, 2.25, 10.67], [-2.25, 2.25, 13.83], [0.0, 8.99, 13.83], [0.0, 8.99, 17.01], [-2.25, 2.25, 17.01], [-2.22, 2.28, 20.21], [0.01, 9.03, 20.17], [0.13, 9.0, 23.43], [-2.24, 2.41, 23.28], [-4.9, 2.89, 42.98], [-4.11, 10.95, 42.98], [-2.26, 11.42, 42.07], [-5.63, 10.29, 42.3], [-1.9, 9.44, 41.41], [-7.11, 4.4, 41.41], [-3.66, 11.18, 40.37], [-0.85, 11.66, 40.37], [-5.63, 4.67, 39.59], [-0.01, 10.3, 39.58], [-7.64, 4.39, 38.76], [-1.37, 9.46, 38.75], [-3.6, 10.58, 37.85], [-5.4, 3.26, 37.85], [-5.63, 10.29, 37.0], [-2.25, 11.42, 37.0], [-3.09, 12.77, 36.16], [-1.42, 10.07, 36.16], [-4.79, 3.33, 35.28], [-4.21, 10.52, 35.28], [-4.5, 12.54, 34.43], [-3.38, 9.17, 34.43], [-2.03, 10.0, 33.58], [-6.97, 3.84, 33.58], [-4.73, 2.71, 32.7], [-4.28, 11.13, 32.7], [-2.25, 11.42, 31.85], [-5.63, 10.29, 31.85], [-1.97, 9.39, 31.01], [-7.04, 4.45, 31.01], [-3.62, 11.17, 30.0], [-0.91, 11.67, 30.04], [-5.67, 4.7, 29.28], [-0.09, 10.26, 29.3], [-7.63, 4.5, 28.45], [-1.4, 9.41, 28.4], [-3.62, 10.83, 27.03], [-5.51, 3.29, 27.19], [-5.62, 10.45, 26.69], [-2.46, 11.92, 26.2], [-7.81, 4.44, 25.77], [-0.81, 8.99, 25.35], [-2.65, 7.39, 42.98], [-6.36, 6.46, 42.98], [-4.51, 6.92, 42.07], [-7.88, 5.8, 42.3], [-4.15, 4.94, 41.41], [-4.86, 8.9, 41.41], [-5.91, 6.68, 40.37], [-3.1, 7.17, 40.37], [-3.38, 9.17, 39.59], [-2.26, 5.8, 39.58], [-5.39, 8.89, 38.76], [-3.62, 4.96, 38.75], [-5.85, 6.09, 37.85], [-3.16, 7.76, 37.85], [-7.87, 5.8, 37.0], [-4.5, 6.92, 37.0], [-5.34, 8.27, 36.16], [-3.67, 5.57, 36.16], [-2.54, 7.82, 35.28], [-6.46, 6.02, 35.28], [-6.75, 8.05, 34.43], [-5.63, 4.67, 34.43], [-4.28, 5.51, 33.58], [-4.73, 8.34, 33.58], [-2.48, 7.21, 32.7], [-6.53, 6.63, 32.7], [-4.5, 6.92, 31.85], [-7.88, 5.8, 31.85], [-4.21, 4.9, 31.01], [-4.79, 8.95, 31.01], [-5.89, 6.71, 30.05], [-3.05, 7.15, 30.06], [-3.34, 9.12, 29.27], [-2.29, 5.72, 29.29], [-5.3, 8.97, 28.41], [-3.7, 4.96, 28.44], [-5.92, 6.31, 27.38], [-3.1, 7.62, 27.4], [-7.92, 6.16, 26.8], [-4.49, 6.94, 26.48], [-5.03, 8.49, 25.71], [-3.97, 5.36, 25.73], [-0.4, 0.64, 42.98], [0.39, 8.7, 42.98], [2.24, 9.17, 42.07], [-1.13, 8.04, 42.3], [2.6, 7.19, 41.41], [-2.62, 2.15, 41.41], [0.84, 8.93, 40.37], [3.64, 9.41, 40.37], [-1.13, 2.42, 39.59], [-4.5, 12.54, 39.58], [-3.14, 2.14, 38.76], [3.13, 7.21, 38.75], [0.89, 8.34, 37.85], [-0.91, 1.01, 37.85], [-1.13, 8.05, 37.0], [2.24, 9.17, 37.0], [1.41, 10.52, 36.16], [3.08, 7.82, 36.16], [-0.3, 1.08, 35.28], [0.28, 8.27, 35.28], [-0.01, 10.3, 34.43], [1.12, 6.92, 34.43], [2.47, 7.75, 33.58], [-2.48, 1.59, 33.58], [-0.23, 0.47, 32.7], [0.22, 8.88, 32.7], [2.24, 9.17, 31.85], [-1.13, 8.05, 31.85], [2.53, 7.14, 31.01], [-2.54, 2.2, 31.01], [0.79, 8.95, 30.13], [3.65, 9.39, 30.11], [-1.17, 2.43, 29.35], [-4.44, 12.59, 29.27], [-3.26, 2.17, 28.53], [3.21, 7.25, 28.43], [0.91, 8.31, 27.6], [-0.88, 1.15, 27.55], [-1.05, 7.85, 26.76], [2.22, 9.25, 26.8], [-3.08, 1.64, 26.05], [3.04, 7.99, 25.89], [1.84, 5.14, 42.98], [-1.86, 4.21, 42.98], [-0.01, 4.67, 42.07], [-3.38, 3.55, 42.3], [0.35, 2.7, 41.41], [-0.37, 6.65, 41.41], [-1.41, 4.43, 40.37], [1.4, 4.92, 40.37], [1.12, 6.92, 39.59], [-6.75, 8.05, 39.58], [-0.89, 6.64, 38.76], [0.88, 2.71, 38.75], [-1.35, 3.84, 37.85], [1.34, 5.51, 37.85], [-3.38, 3.55, 37.0], [-0.01, 4.67, 37.0], [-0.84, 6.02, 36.16], [0.83, 3.33, 36.16], [1.95, 5.57, 35.28], [-1.97, 3.77, 35.28], [-2.25, 5.8, 34.43], [-1.13, 2.43, 34.43], [0.22, 3.26, 33.58], [-0.23, 6.09, 33.58], [2.02, 4.96, 32.7], [-2.03, 4.38, 32.7], [-0.0, 4.67, 31.85], [-3.38, 3.55, 31.85], [0.28, 2.65, 31.01], [-0.3, 6.7, 31.01], [-1.47, 4.41, 30.16], [1.46, 4.94, 30.13], [1.17, 6.94, 29.33], [-6.66, 8.14, 29.29], [-0.81, 6.31, 28.45], [0.88, 2.94, 28.49], [-1.5, 3.85, 27.55], [1.48, 5.55, 27.5], [-3.44, 3.49, 26.81], [-0.07, 4.77, 26.94], [-0.65, 5.98, 25.81], [0.54, 3.45, 25.89]], "relaxed_positions_A": [[-2.24, 6.74, 7.58], [-4.49, 4.5, 7.42], [-4.49, 4.5, 10.62], [-2.25, 6.75, 10.67], [-2.25, 6.75, 13.83], [-4.5, 4.5, 13.83], [-4.5, 4.5, 17.01], [-2.25, 6.75, 17.01], [-2.24, 6.73, 20.12], [-4.55, 4.47, 20.18], [-4.36, 4.71, 23.35], [-2.23, 6.85, 23.13], [-2.24, 11.24, 7.58], [-4.49, 8.99, 7.42], [-4.49, 9.0, 10.62], [-2.25, 11.24, 10.67], [-2.25, 11.24, 13.83], [-4.5, 8.99, 13.83], [-4.5, 8.99, 17.01], [-2.25, 11.24, 17.01], [-2.27, 11.24, 20.08], [-4.49, 8.99, 20.18], [-4.61, 8.73, 23.38], [-2.18, 11.22, 23.75], [-6.74, 6.74, 7.58], [-8.99, 4.5, 7.42], [-8.99, 4.5, 10.62], [-6.74, 6.75, 10.67], [-6.75, 6.75, 13.83], [0.0, 0.0, 13.83], [0.0, 0.0, 17.01], [-6.75, 6.75, 17.01], [-6.8, 6.71, 20.23], [4.48, 8.92, 20.31], [4.35, 8.83, 23.73], [-6.85, 6.55, 23.42], [2.25, 6.74, 7.58], [0.0, 4.5, 7.42], [0.01, 4.5, 10.62], [2.25, 6.75, 10.67], [2.25, 6.75, 13.83], [0.0, 4.5, 13.83], [0.0, 4.5, 17.01], [2.25, 6.75, 17.01], [2.24, 6.69, 20.2], [0.02, 4.49, 20.2], [-0.08, 4.5, 23.68], [2.29, 6.44, 23.45], [-2.24, 2.25, 7.58], [0.0, 8.99, 7.42], [0.01, 9.0, 10.62], [-2.25, 2.25, 10.67], [-2.25, 2.25, 13.83], [0.0, 8.99, 13.83], [0.0, 8.99, 17.01], [-2.25, 2.25, 17.01], [-2.21, 2.27, 20.17], [0.01, 9.02, 20.17], [0.12, 8.95, 23.33], [-2.24, 2.35, 23.26], [-4.89, 2.93, 42.94], [-4.1, 10.99, 42.94], [-2.25, 11.45, 42.02], [-5.62, 10.33, 42.25], [-1.89, 9.48, 41.36], [-7.1, 4.44, 41.36], [-3.65, 11.21, 40.32], [-0.84, 11.7, 40.32], [-5.62, 4.71, 39.55], [0.0, 10.33, 39.53], [-7.63, 4.43, 38.71], [-1.36, 9.49, 38.71], [-3.59, 10.62, 37.8], [-5.39, 3.3, 37.8], [-5.62, 10.33, 36.96], [-2.24, 11.46, 36.96], [-3.08, 12.8, 36.11], [-1.41, 10.11, 36.11], [-4.78, 3.36, 35.23], [-4.2, 10.55, 35.23], [-4.49, 12.58, 34.38], [-3.37, 9.21, 34.38], [-2.02, 10.04, 33.53], [-6.96, 3.88, 33.53], [-4.72, 2.75, 32.65], [-4.27, 11.17, 32.65], [-2.24, 11.46, 31.81], [-5.62, 10.33, 31.81], [-1.96, 9.43, 30.96], [-7.03, 4.49, 30.96], [-3.63, 11.21, 29.99], [-0.9, 11.7, 30.03], [-5.67, 4.73, 29.2], [-0.08, 10.3, 29.25], [-7.63, 4.52, 28.42], [-1.39, 9.46, 28.36], [-3.61, 10.8, 27.1], [-5.51, 3.33, 27.24], [-5.62, 10.46, 26.62], [-2.46, 11.88, 26.23], [-7.83, 4.38, 25.79], [-0.64, 9.0, 25.33], [-2.64, 7.42, 42.94], [-6.35, 6.49, 42.94], [-4.49, 6.96, 42.02], [-7.87, 5.83, 42.25], [-4.13, 4.98, 41.36], [-4.85, 8.93, 41.36], [-5.9, 6.72, 40.32], [-3.09, 7.2, 40.32], [-3.37, 9.21, 39.55], [-2.24, 5.83, 39.53], [-5.38, 8.92, 38.71], [-3.6, 4.99, 38.71], [-5.84, 6.12, 37.8], [-3.14, 7.79, 37.8], [-7.86, 5.83, 36.96], [-4.49, 6.96, 36.96], [-5.33, 8.31, 36.11], [-3.66, 5.61, 36.11], [-2.53, 7.86, 35.23], [-6.45, 6.06, 35.23], [-6.74, 8.08, 34.38], [-5.62, 4.71, 34.38], [-4.27, 5.54, 33.53], [-4.72, 8.37, 33.53], [-2.47, 7.25, 32.65], [-6.52, 6.67, 32.65], [-4.49, 6.96, 31.81], [-7.87, 5.83, 31.81], [-4.2, 4.93, 30.96], [-4.78, 8.98, 30.96], [-5.89, 6.74, 30.03], [-3.06, 7.19, 30.03], [-3.34, 9.17, 29.17], [-2.28, 5.77, 29.25], [-5.31, 8.97, 28.37], [-3.68, 5.01, 28.42], [-5.9, 6.32, 27.35], [-3.1, 7.65, 27.35], [-7.88, 6.17, 26.7], [-4.48, 6.96, 26.42], [-5.03, 8.52, 25.68], [-3.96, 5.35, 25.71], [-0.39, 0.68, 42.94], [0.4, 8.74, 42.94], [2.25, 9.21, 42.02], [-1.12, 8.08, 42.25], [2.61, 7.23, 41.36], [-2.61, 2.19, 41.36], [0.85, 8.96, 40.32], [3.65, 9.45, 40.32], [-1.12, 2.46, 39.55], [-4.49, 12.58, 39.53], [-3.13, 2.18, 38.71], [3.14, 7.24, 38.71], [0.91, 8.37, 37.8], [-0.9, 1.05, 37.8], [-1.12, 8.08, 36.96], [2.25, 9.21, 36.96], [1.42, 10.55, 36.11], [3.09, 7.86, 36.11], [-0.29, 1.11, 35.23], [0.29, 8.31, 35.23], [0.01, 10.33, 34.38], [1.13, 6.96, 34.38], [2.48, 7.79, 33.53], [-2.47, 1.63, 33.53], [-0.22, 0.5, 32.65], [0.23, 8.92, 32.65], [2.25, 9.21, 31.81], [-1.12, 8.08, 31.81], [2.54, 7.18, 30.96], [-2.53, 2.24, 30.96], [0.8, 8.99, 30.11], [3.66, 9.42, 30.08], [-1.16, 2.47, 29.27], [-4.45, 12.61, 29.22], [-3.23, 2.22, 28.51], [3.21, 7.26, 28.4], [0.92, 8.34, 27.59], [-0.87, 1.18, 27.52], [-1.04, 7.86, 26.7], [2.23, 9.28, 26.74], [-3.07, 1.69, 26.05], [3.05, 8.0, 25.87], [1.85, 5.18, 42.94], [-1.85, 4.24, 42.94], [0.0, 4.71, 42.02], [-3.37, 3.58, 42.25], [0.36, 2.73, 41.36], [-0.36, 6.69, 41.36], [-1.4, 4.47, 40.32], [1.41, 4.95, 40.32], [1.13, 6.96, 39.55], [-6.74, 8.08, 39.53], [-0.88, 6.67, 38.71], [0.89, 2.75, 38.71], [-1.34, 3.87, 37.8], [1.35, 5.54, 37.8], [-3.37, 3.59, 36.96], [0.0, 4.71, 36.96], [-0.83, 6.06, 36.11], [0.84, 3.36, 36.11], [1.96, 5.61, 35.23], [-1.95, 3.81, 35.23], [-2.24, 5.83, 34.38], [-1.12, 2.46, 34.38], [0.23, 3.29, 33.53], [-0.22, 6.12, 33.53], [2.03, 5.0, 32.65], [-2.02, 4.42, 32.65], [0.01, 4.71, 31.81], [-3.37, 3.59, 31.81], [0.29, 2.68, 30.96], [-0.29, 6.74, 30.96], [-1.46, 4.45, 30.13], [1.47, 4.96, 30.1], [1.18, 6.97, 29.26], [-6.66, 8.16, 29.23], [-0.81, 6.4, 28.44], [0.89, 2.96, 28.42], [-1.48, 3.9, 27.55], [1.47, 5.57, 27.47], [-3.43, 3.53, 26.77], [-0.04, 4.77, 26.87], [-0.66, 5.99, 25.79], [0.54, 3.46, 25.82]], "largest_force_eV_per_A": 0.074}, "notes_on_the_results": {"warnings": ["In the slab of ZrGeO₄, the elements' potentials have shifted from the bulk's by amounts that differ by 0.37 eV, and their mean places its edges.", "The joined cell has rearranged, moving an atom of O in ZrGeO₄ by 1.4 Å, and another search could end elsewhere.", "The crystals have begun to react or mix, and the values include that. These atoms have lost at least half of their shortest bonds to their own crystal, and are bonded to the other: 1 O of ZrGeO₄ (from Ge to Ca)."]}, "run_times": ["structure search with the learned potential PET-MAD and D3 (228 atoms): 650 s on 16 vCPUs (Intel Xeon).", "r²SCAN+rVV10 potentials and edges of a bulk crystal in our DFT code, 2 runs (2 to 12 atoms): 4 to 6 s each on 16 vCPUs (AMD EPYC).", "HSE06 band edges of a bulk crystal in our DFT code, 2 runs (2 to 12 atoms): 4 to 14 s each on 16 vCPUs (AMD EPYC).", "r²SCAN+rVV10 relaxation of a slab in our DFT code, 3 runs (60 to 228 atoms): 29 to 823 s each on 16 vCPUs (AMD EPYC).", "r²SCAN+rVV10 single point of a slab in our DFT code, 3 runs (60 to 228 atoms): 26 to 155 s each on 16 vCPUs (AMD EPYC, Intel Xeon)."]}